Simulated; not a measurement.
{"property": "wetting of a surface by a metal: the energies of its first pseudomorphic layers", "metal": "Ta", "substrate": "Mo(100)", "series": ["Whole layers on Mo(100), by the metal", "Whole layers of Ta, by the substrate"], "slab": "The slab was cut from the bulk crystal, and its lowest 2 atoms are held. Its cell has 10 atoms.", "method": "Plane-wave PAW DFT, with a dipole correction, a 15×15 k-mesh and 0.15 eV of Gaussian smearing, from which the energies are extrapolated to none. r²SCAN+rVV10 (cutoff 450 eV) chose the structures. PBEsol (420 eV), rev-vdW-DF2 (420 eV) and RPBE (420 eV) relaxed those again wherever they give a value, with no wider search. Each of these has its own lattice constant. In the DFT code each final energy had a search for lower electronic states with collinear spins, which doesn't try every magnetic order. There is no spin–orbit, zero-point or thermal term, and no vibrations were calculated. The free atom is in each method's lowest state, which needn't be the real atom's.", "search": "Each layer has one atom in the face's smallest cell. It was relaxed from each deep hollow of the best stack so far. Each method then relaxed the best again from a shifted start with no symmetry, while the other places may be saddles. The buried layer began as the first, with its atom and the substrate's top one swapped. The face's smallest cell allows nothing with a longer period, such as a slightly denser or looser layer, a dislocation, a ripple, or an alloy or antiferromagnetic order within a layer, any of which could lie lower. The clean face is unreconstructed too, which favours wetting where the real one reconstructs.", "definitions": "A layer's energy is the best stack's with it less the best without it, for each atom, over the unstrained bulk metal. If the first is negative, a whole layer is lower than large islands on this bare surface, so the metal wets it in equilibrium. If it's positive, this pseudomorphic layer alone doesn't wet.", "known_errors": "This method missed our own mark against measurements. In r²SCAN+rVV10 the first layer's sign gave the observed growth in 29 of 35 pairs, and wrongly said 'wets' in 1 and 'does not wet' in 5, while guessing that metals alone are wetted gets 29. Most of the latter misses are cobalt's. Real growth needn't be in equilibrium, and no nitride or carbide was among those pairs. On twelve of their own faces, metals' layers, which should be zero, were within 0.04 eV of it (about 1% of their cohesive energies). The smallest cell can hold a layer that isn't stable. Growing a stack layer by layer can miss a lower one. ", "doubts": ["Some of these results are doubtful; see the notes after them."], "layers'_energies_over_the_bulk_metal_eV": {"layer 1": {"r²SCAN+rVV10": -0.33, "PBEsol": -0.33, "rev-vdW-DF2": -0.32, "RPBE": -0.27}, "layer 2": {"r²SCAN+rVV10": -0.15, "PBEsol": -0.12, "rev-vdW-DF2": -0.13, "RPBE": -0.13}, "layer 3": {"r²SCAN+rVV10": -0.16, "PBEsol": -0.13, "rev-vdW-DF2": -0.13, "RPBE": -0.13}}, "agreement_on_the_sign": {"layer 1": "all 4 methods agree", "layer 2": "all 4 methods agree", "layer 3": "all 4 methods agree"}, "first_layer's_change_of_the_surface_energy_J_per_m2": {"r²SCAN+rVV10": -0.53, "PBEsol": -0.54, "rev-vdW-DF2": -0.52, "RPBE": -0.43}, "first_layer's_binding_against_free_atoms_eV": {"r²SCAN+rVV10": 8.63, "PBEsol": 9.26, "rev-vdW-DF2": 8.58, "RPBE": 7.74}, "first_layer_buried_under_the_substrate's_top_layer_over_lying_on_it_eV": {"r²SCAN+rVV10": 0.01, "PBEsol": 0.13, "rev-vdW-DF2": 0.12, "RPBE": 0.06}, "free_atom's_unpaired_electrons": {"r²SCAN+rVV10": 3.0, "PBEsol": 3.0, "rev-vdW-DF2": 3.0, "RPBE": 3.0}, "bulk_metal_cohesive_energy_eV": {"r²SCAN+rVV10": 8.31, "PBEsol": 8.93, "rev-vdW-DF2": 8.26, "RPBE": 7.48}, "in_r²SCAN+rVV10": {"surface_cell_ang": [[3.143, 0.0], [0.0, 3.143]], "bulk_metal": "bcc, with a = 3.294 Å", "principal_strains_of_the_layers_percent": {"against its own bcc (100)": [-4.6, -4.6]}, "clean_slab": {"work_function_eV": 3.92}, "with 1 layer": {"neighbours_beneath_from_the_first_layer_up": ["4 Mo at 2.69 Å and 1 Mo at 3.07 Å, and straight above Mo at a depth of 3.07 Å"], "bader_charges_from_the_first_layer_up_e": [0.26], "Hirshfeld_moments_from_the_first_layer_up_muB": [-0.07], "top_layer's_d_band_centre_within_-10_to_8_eV_of_the_Fermi_level_eV": 0.68, "work_function_eV": 4.22, "atoms_ang": ["Mo 0.000 0.000 2.000", "Mo 1.572 1.572 3.572", "Mo 0.000 0.000 5.132", "Mo 1.571 1.571 6.694", "Mo 0.000 0.000 8.284", "Mo 1.571 1.571 9.838", "Mo -0.001 -0.001 11.428", "Mo 1.571 1.571 12.968", "Mo -0.001 -0.001 14.582", "Mo 1.570 1.570 16.136", "Ta 3.142 3.142 17.654"]}, "with 2 layers": {"neighbours_beneath_from_the_first_layer_up": ["4 Mo at 2.75 Å and 1 Mo at 3.20 Å, and straight above Mo at a depth of 3.20 Å", "4 Ta at 2.80 Å, and straight above Mo at a depth of 3.33 Å"], "bader_charges_from_the_first_layer_up_e": [0.38, -0.13], "Hirshfeld_moments_from_the_first_layer_up_muB": [0.0, -0.01], "top_layer's_d_band_centre_within_-10_to_8_eV_of_the_Fermi_level_eV": 0.66, "work_function_eV": 4.4, "atoms_ang": ["Mo 0.000 0.000 2.000", "Mo 1.572 1.572 3.572", "Mo 0.000 0.000 5.130", "Mo 1.571 1.571 6.700", "Mo 0.000 0.000 8.279", "Mo 1.571 1.571 9.844", "Mo -0.001 -0.001 11.420", "Mo 1.571 1.571 12.993", "Mo -0.001 -0.001 14.561", "Mo 1.571 1.571 16.133", "Ta 3.143 3.143 17.760", "Ta 4.714 4.714 19.465"]}, "with 3 layers": {"neighbours_beneath_from_the_first_layer_up": ["4 Mo at 2.78 Å and 1 Mo at 3.19 Å, and straight above Mo at a depth of 3.19 Å", "4 Ta at 2.82 Å, and straight above Mo at a depth of 3.40 Å", "4 Ta at 2.76 Å, and straight above Ta at a depth of 3.38 Å"], "bader_charges_from_the_first_layer_up_e": [0.35, 0.07, -0.12], "Hirshfeld_moments_from_the_first_layer_up_muB": [-0.01, 0.0, 0.0], "top_layer's_d_band_centre_within_-10_to_8_eV_of_the_Fermi_level_eV": 0.78, "work_function_eV": 4.33, "atoms_ang": ["Mo 0.000 0.000 2.000", "Mo 1.572 1.572 3.572", "Mo 0.000 0.000 5.133", "Mo 1.571 1.571 6.697", "Mo 0.000 0.000 8.282", "Mo 1.571 1.571 9.834", "Mo 0.000 0.000 11.431", "Mo 1.571 1.571 12.981", "Mo 0.000 0.000 14.580", "Mo 1.572 1.572 16.111", "Ta 3.143 3.143 17.775", "Ta 4.715 4.715 19.516", "Ta 6.287 6.287 21.156"]}, "with the buried layer": {"top_atoms_ang": ["Mo 1.571 1.571 13.000", "Mo 0.000 0.000 14.548", "Ta 1.571 1.571 16.206", "Mo 3.143 3.143 17.720"]}}, "notes_on_the_results": {"doubts": ["The clean slab is magnetic in r²SCAN+rVV10, which may be an artefact, and the energies there include whatever of that magnetism the metal quenches."]}, "run_times": ["r²SCAN+rVV10 relaxation of a bulk metal in the DFT code, 2 runs (1 atoms): 9 to 12 s each on 8 vCPUs (AMD EPYC).", "r²SCAN+rVV10 relaxation of a clean slab (10 atoms): 305 s on 16 vCPUs (AMD EPYC).", "r²SCAN+rVV10 relaxation of whole layers, with the search for lower states, in the DFT code, 4 runs (11 to 13 atoms): 235 to 384 s each on 8 vCPUs (AMD EPYC).", "r²SCAN+rVV10 relaxation of whole layers from a shifted start, with no symmetry, in the DFT code, 8 runs (11 to 13 atoms): 170 to 245 s each on 8 vCPUs (AMD EPYC).", "PBEsol relaxation of a bulk metal in the DFT code, 2 runs (1 atoms): 7 to 8 s each on 8 vCPUs (AMD EPYC).", "PBEsol relaxation of a clean slab (10 atoms): 18 s on 16 vCPUs (AMD EPYC).", "PBEsol relaxation of whole layers, with the search for lower states, in the DFT code, 4 runs (11 to 13 atoms): 99 to 105 s each on 8 vCPUs (AMD EPYC).", "PBEsol relaxation of whole layers from a shifted start, with no symmetry, in the DFT code, 4 runs (11 to 13 atoms): 45 to 106 s each on 8 vCPUs (AMD EPYC).", "rev-vdW-DF2 relaxation of a bulk metal in the DFT code, 2 runs (1 atoms): 7 to 11 s each on 8 vCPUs (AMD EPYC).", "rev-vdW-DF2 relaxation of a clean slab (10 atoms): 24 s on 16 vCPUs (AMD EPYC).", "rev-vdW-DF2 relaxation of whole layers, with the search for lower states, in the DFT code, 4 runs (11 to 13 atoms): 102 to 208 s each on 8 vCPUs (AMD EPYC).", "rev-vdW-DF2 relaxation of whole layers from a shifted start, with no symmetry, in the DFT code, 4 runs (11 to 13 atoms): 59 to 81 s each on 8 vCPUs (AMD EPYC).", "RPBE relaxation of a bulk metal in the DFT code, 2 runs (1 atoms): 7 to 9 s each on 8 vCPUs (AMD EPYC).", "RPBE relaxation of a clean slab (10 atoms): 20 s on 16 vCPUs (AMD EPYC).", "RPBE relaxation of whole layers, with the search for lower states, in the DFT code, 4 runs (11 to 13 atoms): 110 to 158 s each on 8 vCPUs (AMD EPYC).", "RPBE relaxation of whole layers from a shifted start, with no symmetry, in the DFT code, 4 runs (11 to 13 atoms): 67 to 183 s each on 8 vCPUs (AMD EPYC).", "r²SCAN+rVV10 single point of a clean slab, with the search for lower states, in the DFT code (10 atoms): 146 s on 16 vCPUs (AMD EPYC).", "r²SCAN+rVV10 states of a free atom in the DFT code (1 atoms): 49 s on 8 vCPUs (AMD EPYC).", "PBEsol single point of a clean slab, with the search for lower states, in the DFT code (10 atoms): 52 s on 16 vCPUs (AMD EPYC).", "PBEsol states of a free atom in the DFT code (1 atoms): 16 s on 8 vCPUs (AMD EPYC).", "rev-vdW-DF2 single point of a clean slab, with the search for lower states, in the DFT code (10 atoms): 54 s on 16 vCPUs (AMD EPYC).", "rev-vdW-DF2 states of a free atom in the DFT code (1 atoms): 31 s on 8 vCPUs (AMD EPYC).", "RPBE single point of a clean slab, with the search for lower states, in the DFT code (10 atoms): 62 s on 16 vCPUs (AMD EPYC).", "RPBE states of a free atom in the DFT code (1 atoms): 17 s on 8 vCPUs (AMD EPYC)."]}